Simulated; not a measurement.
{"property": "segregation of a dopant, solute or vacancy to a planar fault", "host": "InN", "host_structure": "wurtzite", "fault": "inversion domain boundary of the type IDB* on (1 0 -1 0)", "guest": "a vacancy of N, at a charge of +1", "series": ["Guests on sites of N at the inversion domain boundary of the type IDB* on (1 0 -1 0) in wurtzite InN"], "definition": "A segregation energy is that of the cell with the guest at a site, less that with it at the reference, 8.2 Å from the fault's middle. A negative one means that the fault binds the guest. The two elements change places across the boundary, and one side is shifted by c/2, so that as built no like atoms bond. The cell has a uniform background of opposite charge, and no free carriers. The record is for this charge alone, which needn't be the stable one.", "method": "r²SCAN, with plane waves and PAW, in a fixed periodic cell of 288 sites, in which the faults lie 18 Å apart and the guest 10.6 Å from its images. The learned potential PET-MAD, which knows no charge, relaxed 18 starts, with the guest or its neighbours pushed off each site. r²SCAN relaxed every atom, from each ideal site, shaken and without symmetry. The plane waves faded out smoothly about a cutoff of 510 eV, with Gaussian smearing of 0.01 eV, and energies are taken to zero width. The k-mesh was 2×2×1, shifted off Γ. The DFT code's search for lower electronic states ran on each final structure, and included magnetic ones. HSE06 and PBEsol repeated the main sites as single points on r²SCAN's structures, at 480 and 480 eV. The structures were scaled by 0.998 for PBEsol, which brings the pure host to that functional's own volume. There is no spin–orbit coupling, and no vibration or temperature. Neighbours are listed out to 2.64 Å, or to 1.22 times the nearest one's distance if that is more.", "known_errors": "No segregation energy has been checked against a measurement. Wider or longer cells moved ten guests' energies by 0.003 eV (3%) on average, and at most by 0.019. A search with about three times the starts, and harder shakes, changed one of 32 cases drawn at random by over 0.01 eV: an interstitial H, by 0.08. None of those guests had a lone pair.", "segregation_energy_on_the_site_nearest_the_fault's_middle_eV": {"r2SCAN": -0.23, "HSE06": -0.195, "PBEsol": -0.205}, "agreement": "The methods agree on the sign. They span 0.035, or 17% of their mean size.", "sites": [{"height_ang": -1.08, "segregation_energy_eV": {"r2SCAN": -0.23, "HSE06": -0.195, "PBEsol": -0.205}, "r2SCAN": {"without_the_guest": {"neighbours_ang": "2 In at 2.141, 1 In at 2.161, 1 In at 2.207", "bader_charge_e": -1.56}, "neighbours_ang": "1 In at 1.987, 2 In at 2.038", "gap_on_a_mesh_that_misses_the_band_edges_eV": 1.14}}, {"height_ang": -2.08, "segregation_energy_eV": {"r2SCAN": -0.058, "HSE06": -0.028, "PBEsol": -0.062}, "r2SCAN": {"without_the_guest": {"neighbours_ang": "2 In at 2.145, 2 In at 2.166", "bader_charge_e": -1.55}, "neighbours_ang": "2 In at 2.087, 1 In at 2.123, 1 In at 2.215", "gap_on_a_mesh_that_misses_the_band_edges_eV": 1.13}}, {"height_ang": -4.13, "segregation_energy_eV": {"r2SCAN": -0.026}, "r2SCAN": {"without_the_guest": {"neighbours_ang": "2 In at 2.160, 2 In at 2.167", "bader_charge_e": -1.55}, "neighbours_ang": "2 In at 2.138, 1 In at 2.141, 1 In at 2.188", "gap_on_a_mesh_that_misses_the_band_edges_eV": 1.14}}, {"height_ang": -5.15, "segregation_energy_eV": {"r2SCAN": 0.008}, "r2SCAN": {"without_the_guest": {"neighbours_ang": "3 In at 2.160, 1 In at 2.171", "bader_charge_e": -1.55}, "neighbours_ang": "2 In at 2.135, 1 In at 2.156, 1 In at 2.171", "gap_on_a_mesh_that_misses_the_band_edges_eV": 1.14}}, {"height_ang": -7.2, "segregation_energy_eV": {"r2SCAN": -0.006}, "r2SCAN": {"without_the_guest": {"neighbours_ang": "3 In at 2.162, 1 In at 2.170", "bader_charge_e": -1.55}, "neighbours_ang": "2 In at 2.146, 2 In at 2.154", "gap_on_a_mesh_that_misses_the_band_edges_eV": 1.16}}, {"height_ang": -8.22, "role": "the reference", "stands_at_eV": 0.0, "r2SCAN": {"without_the_guest": {"neighbours_ang": "3 In at 2.161, 1 In at 2.171", "bader_charge_e": -1.55}, "neighbours_ang": "2 In at 2.145, 1 In at 2.149, 1 In at 2.160", "gap_on_a_mesh_that_misses_the_band_edges_eV": 1.16}}], "clean_fault_r2SCAN": {"energy_mJ_per_m2": 209, "expansion_along_the_normal_ang": 0.058, "volume_for_each_site_ang3": 15.64}, "perfect_crystal_r2SCAN": {"space_group": "P6_3mc (186)", "unstrained_cell_to_which_the_indices_refer": {"a_ang": 3.548, "b_ang": 3.548, "c_ang": 5.722, "alpha": 90.0, "beta": 90.0, "gamma": 120.0}, "bulk_modulus_at_fixed_shape_and_sites_GPa": 140, "unstrained_gap_eV": 0.08}, "structures_r2SCAN": {"about": "The atoms are those nearest the guest, in Å from it, with z along the fault's normal.", "cell_ang": [[10.643, 0.0, 0.0], [0.0, 11.444, 0.0], [0.0, 0.0, 36.984]], "at_a_height_of_-1.08_ang": ["In 0.000 -0.033 1.987", "In -1.683 -0.680 -0.928", "In 1.683 -0.680 -0.928", "In 0.000 2.715 0.077", "N 0.000 2.164 2.108", "N -1.751 0.008 -2.980", "N 1.751 0.008 -2.980", "N -1.749 -2.853 -0.985", "N 1.749 -2.853 -0.985", "N 3.509 -0.018 -0.005", "N -3.509 -0.019 -0.005", "N -1.796 2.907 -1.005", "N 1.796 2.907 -1.005", "In 0.000 -3.614 -0.004", "N -1.729 -0.684 3.100", "N 1.729 -0.684 3.100"], "at_the_reference": ["In -1.757 -0.699 1.011", "In 1.759 -0.699 1.011", "In 0.001 -0.701 -2.031", "In 0.001 2.160 0.002", "N 0.001 2.822 -2.034", "N -1.765 2.822 1.019", "N 1.767 2.822 1.019", "N 0.001 -2.859 -2.029", "N -1.760 -2.857 1.014", "N 1.762 -2.857 1.014", "N -1.760 -0.011 3.044", "N -1.760 -0.013 -3.043", "N 1.762 -0.011 3.044", "N 1.763 -0.013 -3.043", "N -3.531 -0.015 -0.001", "N 3.533 -0.015 -0.001", "In 0.001 -3.594 0.002"]}, "run_times": ["r²SCAN relaxation of the perfect crystal, in the DFT code (4 atoms): 14 s on 8 vCPUs (AMD EPYC).", "a search of a boundary's structures on the learned potential PET-MAD (48 atoms): 53 s on 16 vCPUs (AMD EPYC).", "r²SCAN relaxation of a fault, with single points of it and of the perfect crystal, in the DFT code (48 atoms): 321 s on 16 vCPUs (AMD EPYC).", "a search of a guest's sites and forms on the learned potential PET-MAD (288 atoms): 92 s on 16 vCPUs (AMD EPYC).", "r²SCAN runs of the wide cell without a guest, in the DFT code, 2 runs (288 atoms): 37 to 540 s each on 16 vCPUs (Intel Xeon).", "r²SCAN relaxation and single point of a guest at one site, in the DFT code, 6 runs (287 atoms): 1,089 to 1,868 s each on 16 vCPUs (AMD EPYC, Intel Xeon).", "HSE06 single points on r²SCAN's structures, in the DFT code (287 atoms): 130 s on one H100.", "PBEsol search for the perfect crystal's volume, in the DFT code (4 atoms): 5 s on 8 vCPUs (AMD EPYC).", "PBEsol single points on r²SCAN's structures, in the DFT code, 3 runs (287 atoms): 648 to 1,736 s each on 16 vCPUs (AMD EPYC, Intel Xeon)."]}